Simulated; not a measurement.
{"film": "amorphous Ga–Zn oxide (Ga:Zn = 2:1)", "defect": "one F in place of an O", "series": "F atoms in place of O in amorphous Ga–Zn oxide (Ga:Zn = 2:1), from site to site", "method": "Plane-wave PAW DFT in our DFT code, at the one k-point (¼, ¼, ¼) and at the film's own fixed lattice. r²SCAN found the structures, with the middle of a smooth cutoff at 330 eV in the searches and then at 540 eV. HSE06, DD-PBE0 and HISS are single points at those structures, at 510 eV. DD-PBE0 has 1/ε∞ = 0.313 of exact exchange, by the film's calculated ε∞, and HISS is a double range-separated hybrid. An even number of electrons was relaxed without spin, and then tested for a lower magnetic state in r²SCAN, but not in the hybrids. \"HSE06, relaxed\" is no single point, but has each structure converged again in HSE06. At each charge DFT relaxed starting structures about the site. Where a first round of those gave a form of the wanted sort, with an even number of electrons, a learned potential proposed more. The lowest form of that sort was taken, which needn't be the lowest in the cell. Where hops were searched, it then settled, step by step, into any lower minimum that it reaches with its charge kept, either over less than 0.2 eV or, if that minimum is no hop away, by a way no higher than its lowest hop. The film wasn't annealed about it. At +1 it's the ion F⁻ at the chosen O's site, or within 2.5 Å of it. At −1, r²SCAN searched for a form that traps two further electrons on metals, of which one lies within 4.2 Å of that site or of the ion. Where there is none, or the level (+1/−1) lies over the conduction edge, it's a shallow donor as far as this search shows, and any such trap is at most metastable. Its starts had the ion at or beside its site, so that form and level are for an ion that has had no time to diffuse away. Parting into a neutral vacancy and a distant ion is often lower, and is estimated apart, where both were calculated. That adds the vacancy's formation energy to that of the added ion that is its cell's lowest in r²SCAN, with no interaction or barrier. Charge 0 wasn't searched, since all three traps of one electron that we tested gave it to the band in a larger cell. A hop moves the defect by over 1.5 Å, or changes which anions are bonded to each other. It keeps its charge all the way, and in r²SCAN has a barrier back of at least 0.15 eV. Ways on which the charge leaves for a band weren't aimed at, and don't count. A move of under 2.5 Å counts only if the ion both loses a metal and gains one. Changing places with an O was hardly searched. A hop may only cross the void that it's in, and leaving that can take several times as much, so the lowest doesn't show how mobile it is. Its hops were aimed at places between the film's atoms. Most leave its own site vacant, though an O may move in. Those by way of a second vacancy, which may be far lower, weren't searched. A hop's barrier is r²SCAN's highest saddle over the start, with no zero-point energy or correction for images. Where it has several, those within 0.1 eV of that one were tested too, and some lower ones, as where its prefactor is large. Its rate adds the waiting time over any of them that lengthens the wait by a quarter or more in some method. An untested one may still be the slowest. A rate is along that one way, and counts no time in any minimum but the start. A hop's end may fall further. A single hop may be undone, so these aren't the activation energies of diffusion. Climbing-image nudged elastic bands (NEBs) ran towards the likeliest neighbouring minima. A saddle was sought at each hump, and any that converged was relaxed down both sides, until saddles, or NEBs with no hump, joined the two ends, or a few rounds had run. The lowest hops found are given, with each sort of end in turn. Rates are from harmonic transition-state theory with quantum modes and no thermal expansion, times Skodje and Truhlar's tunnelling factor for a parabolic barrier. A prefactor is one saddle's rate divided by exp(−barrier/kT), so it includes the zero-point energy, which the barrier leaves out. Every method's rate has r²SCAN's prefactor, in which any other mode within 15 cm⁻¹ of zero counts as 15. The modes are the whole cell's, at the lower cutoff. Structures and charges are r²SCAN's. A way that was still unjoined after a few rounds of NEBs was dropped, unless those put it under every joined hop, in which case more were run. In, Ga and Zn count as bonded to O, F or N within 2.65, 2.35 and 2.5 Å, and to Cl within 0.35 more. Two anions are bonded within 2.1 Å, or 2.3 with Cl. A metal's count of O leaves out an added O₂. Its bond to O is broken or made if it passes that length by 0.15 Å on both sides.", "film's_making": "The film is modelled by 8 cubic, periodic and stoichiometric cells of 168 atoms, with no surface and no hydrogen of their own. A learned potential cooled each from a melt, at 10 K/ps from 1,900 to 700 K, at no pressure. r²SCAN relaxed the cells to zero pressure, though a cube keeps a shear stress of about 1 GPa, and aged them: it put a vacancy (neutral, and +2) or a proton at each O, or a hydride beside each metal atom, relaxed, undid that and relaxed again, and kept any form that was over 0.04 eV lower with no O–O or metal–metal bond. A wider search can still find lower ones. A sputtered or ALD film isn't made so, and its structure may differ.", "known_errors": "At 14 sites of seven such defects in two compositions, r²SCAN's search was repeated with about twice the starts and paths. Two, of F and Cl in an O's place, found lower starts and hadn't ended. Of the others' 14 lowest barriers, eight stayed within 0.05 eV, and six fell, by 3 to 23%, so a lower hop is often missed. Converged again in cells four times as large, in r²SCAN at the lower cutoff, 13 barriers moved by 0.06 eV (root mean square; 4% of their mean), and one of them by about 20%. Another, which moves 26 atoms, didn't converge there. At the same structures, 94 r²SCAN barriers, none of them O₂'s, differed in VASP by 0.05 eV (root mean square; 4% of their mean), and the oxide ion's by 9%. Against the RPA at the same structures, 131 barriers of F, Cl, N₂ and the oxide ion differed by 8% in r²SCAN, 4% in HSE06, 5% in DD-PBE0 and 14% in HISS (root mean squares, over their mean of 1.3 eV). These defects' prefactors weren't tested, and nor was the harmonic approximation.", "lab_check": "We know of no measured barrier or rate that is surely this defect's, so these values are unchecked.", "cell": {"atoms": "Ga48 Zn24 O96", "side_Å": 12.83, "film's_density_g/cm³": 5.08}, "site": "cell 1, site 114 (Ga3), an O that was chosen at random, apart from its cell's others", "charges": [{"charge": "+1", "start": {"it_is": "a fluoride ion", "its_anions": [{"atom": "F", "its_metals_(and_how_many_O_each_has)": "Ga at 1.95 Å (3 O), Ga at 2.02 Å (4 O), Ga at 2.18 Å (4 O)", "Bader_charge_e": -0.79}]}, "search": "18 relaxations at neighbouring places, 14 NEBs and 14 saddles, some of which may be the same", "hops": [{"hop": "F moves to another place", "its_move_Å": 4.9, "its_metals": {"kept": "none", "lost": "Ga3", "gained": "GaZn"}, "from_its_site_at_the_start_and_the_end_Å": [0.0, 4.9], "an_O_ends_within_1_Å_of_where_it_was": false, "saddles_on_the_way": 2, "film's_change": {"furthest_move": "F by 4.90 Å", "move_over_0.5_Å": "1 F, 2 Ga and 2 Zn", "bonds_broken": "1 Ga–O and 3 Zn–O", "bonds_made": "1 Ga–O and 2 Zn–O"}, "saddle": {"its_unstable_mode_moves_most": "Ga", "its_anions": [{"atom": "F", "its_metals_(and_how_many_O_each_has)": "Ga at 1.91 Å (4 O), Ga at 2.33 Å (4 O)", "Bader_charge_e": -0.78}], "atoms_within_3.5_Å_of_the_moving_F_xyz": "F 0.00 0.00 0.00; Ga 1.54 -0.31 1.08; Ga 0.63 -1.96 -1.09; O 2.14 -1.16 -0.43; O 0.37 -1.74 1.93; O 0.98 0.89 2.45; O -1.15 -2.42 -1.01; Ga -0.23 -0.35 3.12; Zn -1.37 -2.71 0.96; O -2.97 -1.65 0.72", "imaginary_wavenumber_cm⁻¹": 78}, "end": {"it_is": "a fluoride ion", "its_anions": [{"atom": "F", "its_metals_(and_how_many_O_each_has)": "Ga at 1.82 Å (3 O), Zn at 2.21 Å (3 O)", "Bader_charge_e": -0.78}]}, "end_over_the_start_eV": {"r²SCAN": 1.47, "HSE06": 1.37, "DD-PBE0": 1.4, "HISS": 1.44, "HSE06, relaxed": 1.37}, "barrier_eV": {"r²SCAN": 1.98, "HSE06": 1.97, "DD-PBE0": 2.05, "HISS": 2.22, "HSE06, relaxed": 1.98}, "barrier's_range_across_methods": {"eV": 0.25, "percent_of_their_mean": 12}, "zero-point_change_eV": -0.03, "other_saddles_that_slow_it": [{"over_r²SCAN's_highest_eV": {"r²SCAN": -0.04, "HSE06": -0.07, "DD-PBE0": -0.1, "HISS": -0.16}, "imaginary_wavenumber_cm⁻¹": 78, "zero-point_change_eV": -0.01, "prefactor_THz": {"100 °C": 7.4, "250 °C": 7.4, "400 °C": 7.4}}], "rates": {"100 °C": {"prefactor_THz": 25.0, "log10_of_the_rate_per_second": {"r²SCAN": -13.6, "HSE06": -13.4, "DD-PBE0": -14.3, "HISS": -16.6, "HSE06, relaxed": -13.4}, "range_in_decades": 3.2}, "250 °C": {"prefactor_THz": 22.0, "log10_of_the_rate_per_second": {"r²SCAN": -6.1, "HSE06": -5.9, "DD-PBE0": -6.5, "HISS": -8.1, "HSE06, relaxed": -5.9}, "range_in_decades": 2.2}, "400 °C": {"prefactor_THz": 21.0, "log10_of_the_rate_per_second": {"r²SCAN": -1.9, "HSE06": -1.7, "DD-PBE0": -2.2, "HISS": -3.4, "HSE06, relaxed": -1.7}, "range_in_decades": 1.6}}, "notes": ["Its rates count the other saddle given too, while the barrier and the prefactor beside them are those of r²SCAN's highest alone. A height over it is from single points at both saddles, as the search left them, with spin tested only at a narrow gap. Relaxed HSE06 takes HSE06's."]}], "barriers_of_the_other_hops_that_were_found,_in_r²SCAN_at_the_lower_cutoff_eV": [2.06, 2.22, 2.66, 2.93, 2.93, 3.39, 3.45]}], "note_on_the_runs": "A run of rough relaxations has up to four, with the time of all and the steps of the longest.", "run_times": ["rough r²SCAN relaxations of a search, in our DFT code, 5 runs (168 atoms): 247 to 1,266 s each on 4 vCPUs (AMD EPYC, AMD EPYC 9755, Intel Xeon).", "rough r²SCAN bands, with their saddles and descents, in our DFT code, 14 runs (168 atoms): 263 to 6,312 s each on 4 vCPUs (AMD EPYC, AMD EPYC 9755, Intel Xeon).", "r²SCAN saddle search and single point, in our DFT code (168 atoms): 289 s on 8 vCPUs (AMD EPYC 9755).", "single points in HSE06, DD-PBE0, HISS, with the search for lower states, in our DFT code, 2 runs (168 atoms): 37 to 38 s each on one H100.", "HSE06 saddle search and single point, in our DFT code (168 atoms): 27 s on one H100.", "r²SCAN relaxation and single point, in our DFT code (168 atoms): 217 s on 8 vCPUs (AMD EPYC 9755).", "HSE06 relaxation and single point, in our DFT code (168 atoms): 21 s on one H100.", "the whole cell's rough r²SCAN force constants, by finite differences, in our DFT code, 2 runs (168 atoms): 13,950 to 25,809 s each on 4 vCPUs (AMD EPYC, Intel Xeon).", "the whole cell's rough r²SCAN force constants, by finite differences, in our DFT code (168 atoms): 204 s on one H100.", "single points in r²SCAN, HSE06, DD-PBE0, HISS, with the search for lower states, in our DFT code, 2 runs (168 atoms): 48 to 49 s each on one H100."]}